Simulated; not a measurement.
{"formula": "Cs7Mg6F19", "space_group": "C2/m", "property": "orbital make-up of the electronic states", "method": {"name": "r²SCAN, with Löwdin's projections of the states", "program": "our DFT code", "known_error": "In our tests on 61 crystals, our DFT code and VASP agreed within 0.05 eV on a centre and 1 point on a share nine times in ten, but another choice of orbitals often changes a share by 10 to 60% of itself, and typically moves a centre by 0.1 eV, or by 0.3 for an early metal's d and 0.7 for a metal's p."}, "notes": ["Our DFT code projects the states on free atoms' orbitals, made orthogonal by Löwdin's method, and our own script averages over energy, so counts and shares are approximate.", "A shell's centre is the mean energy of the middle 80% of its filled states, over all its element's atoms, and its marks are the means around their 10% and 90% points. Its count includes its share of the bonds, so a formally empty shell has one too.", "What a shell has below the lowest energy that is counted, as in the 2s bands of N, O and F, is left out, so its count can be short.", "Energies are from the valence-band top, and states are counted down to −12 eV, or −17 for Cs 5p. A shell may have gaps between its marks, so its centre is a mean and needn't be a level. Weight in a distant band can pull a mark far out, and the centre too.", "The shares of the highest filled and the lowest empty state are means over any states that are degenerate with them. Those within 0.3 eV can differ, since a flatter band nearby can outweigh that state.", "The empty d shell of Cs isn't projected on, so the other atoms' shares take in part of that weight.", "These states are calculated without spin–orbit coupling, which would split Cs 5p.", "The remaining notes are on the crystal's structure and ground state.", "The gap of a halide in r²SCAN is typically 25 to 35% too narrow, by our tests."], "caution": "Some of these results are doubtful; see the notes after them.", "structure": {"cell": {"a": 15.156, "b": 6.137, "c": 11.919, "beta": 99.92}, "sites": [["Cs", "2a", 0, 0, 0], ["Cs", "4i", 0.0709, 0, 0.6547], ["Cs", "4i", 0.288, 0, 0.9082], ["Cs", "4i", 0.3429, 0, 0.5495], ["Mg", "4i", 0.1536, 0, 0.2712], ["Mg", "4i", 0.3232, 0, 0.2255], ["Mg", "4i", 0.489, 0, 0.1677], ["F", "2b", 0, 0.5, 0], ["F", "4i", 0.127, 0, 0.4229], ["F", "4i", 0.2038, 0, 0.1249], ["F", "4i", 0.4441, 0, 0.3231], ["F", "8j", 0.0727, 0.2544, 0.2163], ["F", "8j", 0.1167, 0.2902, 0.863], ["F", "8j", 0.2383, 0.2899, 0.6886]], "relaxed_in": "r²SCAN", "starting_structure": "a guess, made by putting other elements into another crystal's structure, and relaxing or resizing it with learned potentials"}, "values": {"filled_shells": {"Cs 5p": {"electrons_per_atom": 5.9, "centre_eV": -4.45, "lower_mark_eV": -4.8, "upper_mark_eV": -2.9}, "F 2p": {"electrons_per_atom": 5.8, "centre_eV": -1.1, "lower_mark_eV": -2.6, "upper_mark_eV": -0.3}}, "shares_within_0.3_eV_of_the_valence_band_top_percent": {"F 2p": 96, "the rest": 4}, "shares_within_0.3_eV_of_the_conduction_band_bottom_percent": {"F 2p": 1, "the rest": 99}, "shares_of_the_highest_filled_state_percent": {"F 2p": 94, "the rest": 6}, "shares_of_the_lowest_empty_state_percent": {"the rest": 100}}, "ground_state": {"method": "r²SCAN", "program": "our DFT code", "energy_above_hull_meV_per_atom": 0, "magnetic_order": "none"}, "notes_on_the_results": {"notes": ["The highest energy at which Cs 5p holds most of the states is −3.97 eV, and the next band begins 0.75 eV above that.", "The rest of the states lies in shells that aren't named, such as most elements' outer s, or in no orbital, as between the atoms. At the conduction-band bottom it is so large that the named shells are a poor description. Most metals' empty p shells aren't projected on, so their neighbours' counts and shares take in part of that weight."]}, "run_times": {"this_property": ["Our DFT code, r²SCAN single point with density of states (32 atoms, 75 k-points, 500-point k-mesh for the density of states): 2.3 min on 16 vCPUs (Intel Xeon)."]}}